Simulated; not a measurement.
{"series": "Local modes of C_Si–Hf_Si in β-Si₃N₄, by charge", "what_changes": "the charge", "about": "These values are gathered from the members' own records, and the series may have further members that aren't given here. A pair of members is compared in the methods that have both. The methods disagree on it if two put it in opposite orders, each by more than any stated margin, and it's otherwise too close to tell if one is within that margin. Signs are counted likewise. A percentage is null where the mean size is within the margin. Agreement between methods doesn't show that they're right.", "quantities": [{"quantity": "the harmonic wavenumber of the highest local vibrational mode of the defect's light atoms and their neighbours, in cm⁻¹", "methods_and_checks": ["Plane-wave PAW DFT in VASP, by finite displacements, in cells of 64 to 224 sites. Each method relaxes the defect itself, on one fixed lattice. A mode counts as local only outside the host's phonon bands, so a defect with none may still vibrate faster than one whose mode lies in a gap between them. Another method's value is for the mode that is highest in r²SCAN, though it may not be that method's own highest. It's r²SCAN's value times their ratio, which may be from a smaller cell or fewer k-points. A small v is a vacancy. For modes of heavier atoms, r²SCAN passed a check against 45 measured lines in semiconductors, with none in an oxide. It found no mode for one. Its harmonic values of the rest were 2.0% off on average and 9% at worst, and its changes between defects in one host were 8% off, with the right sign in 269 of the 270 that were over 3%. HSE06 was about 2% off, and PBEsol and RPBE 3 to 4% too low."], "members": [{"member": "-3", "note": "In r²SCAN it lies 10% above the host's phonon bands. The light atom with the largest share is C (60%), which is nearest to N at 1.38 Å and N at 1.43 Å. The defect has another mode, which lies higher and above the bands, but has no value here.", "r²SCAN": 1238.0, "HSE06": 1279.0, "PBEsol": 1274.0, "RPBE": 1251.0}, {"member": "-2", "note": "In r²SCAN it lies 31% above the host's phonon bands. The light atom with the largest share is C (60%), which is nearest to N at 1.31 Å and N at 1.38 Å.", "r²SCAN": 1474.0, "HSE06": 1521.0, "PBEsol": 1475.0, "RPBE": 1466.0}, {"member": "-1", "note": "In r²SCAN it lies 13% above the host's phonon bands. The light atom with the largest share is C (55%), which is nearest to N at 1.38 Å and N at 1.47 Å.", "r²SCAN": 1267.0, "HSE06": 1294.0, "PBEsol": 1279.0, "RPBE": 1263.0}, {"member": "0", "note": "In r²SCAN it lies 18% above the host's phonon bands. The light atom with the largest share is C (60%), which is nearest to N at 1.35 Å and N at 1.40 Å.", "r²SCAN": 1327.0, "HSE06": 1353.0, "PBEsol": 1328.0, "RPBE": 1316.0}, {"member": "+1", "note": "In r²SCAN it lies 22% above the host's phonon bands. The light atom with the largest share is C (62%), which is nearest to N at 1.35 Å and N at 1.38 Å.", "r²SCAN": 1362.0, "HSE06": 1386.0, "PBEsol": 1370.0, "RPBE": 1365.0}], "agreement": {"margin": 10.0, "all methods": {"on_each_member's_sign": {"agree": 5, "disagree": 0}, "on_each_pair's_order": {"agree": 9, "disagree": 0, "too_close_to_tell": 1}}, "HSE06 against r²SCAN": {"on_each_member's_sign": {"agree": 5, "disagree": 0}, "on_each_pair's_order": {"agree": 10, "disagree": 0}, "mean_difference": 33.0, "mean_absolute_difference_as_percent_of_the_mean_size": 2.5, "mean_absolute_difference_in_changes_between_members_as_percent_of_their_mean_size": 10.8}, "PBEsol against r²SCAN": {"on_each_member's_sign": {"agree": 5, "disagree": 0}, "on_each_pair's_order": {"agree": 9, "disagree": 0, "too_close_to_tell": 1}, "mean_difference": 11.6, "mean_absolute_difference_as_percent_of_the_mean_size": 0.9, "mean_absolute_difference_in_changes_between_members_as_percent_of_their_mean_size": 14.3}, "RPBE against r²SCAN": {"on_each_member's_sign": {"agree": 5, "disagree": 0}, "on_each_pair's_order": {"agree": 10, "disagree": 0}, "mean_difference": -1.4, "mean_absolute_difference_as_percent_of_the_mean_size": 0.6, "mean_absolute_difference_in_changes_between_members_as_percent_of_their_mean_size": 10.4}}}]}